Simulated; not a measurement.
{"subject": "Diffusion of S along the Σ11 (113)[1-10] symmetric tilt boundary of Ir (fcc)", "series": ["Solutes and the host's own atoms diffusing along the Σ11 (113)[1-10] symmetric tilt boundary of Ir (fcc), in which the moving element changes", "Diffusion of S along grain boundaries of Ir (fcc), in which the boundary changes", "Diffusion of S along the Σ11 (113)[1-10] symmetric tilt boundary of metals, in which the host changes"], "method": "Plane-wave PAW r²SCAN, at a cutoff of 570 eV, with no spin–orbit coupling, zero-point energy, tunnelling or entropy. The periodic cell has 154 sites and one defect, 9.0 Å from its images. Its size is fixed, as are the atoms at its second boundary, 12.9 Å away. The perfect crystal's cell has 108 sites, and meshes that are about as dense. A learned potential proposed the defect's forms and the hops between them, some of several atoms at once, within about 4.5 Å of the boundary. An optimiser of ours then relaxed on r²SCAN's forces the forms that might be lowest, and the forms and saddles of the lowest routes, aiming at 0.03 eV/Å, on 4 k-points and with a Gaussian smearing of 0.25 eV. Those runs had no spin. It passed by those of the host's hops that the potential, corrected by the case's DFT results, put about 0.3 eV or more under their route's top. Hops in which atoms pass from site to site in a ring round the cell were left out. Each relaxed hop was traced from end to end, in steps that move no atom by more than about 1 Å, so a short one may have no points but its ends and its top. No frequencies were calculated. Each energy is a single point on 28 k-points, with a search for lower electronic states, extrapolated from a smearing of 0.15 eV. There the program solves a few k-points and interpolates to the rest, and the search's trials take a coarser mesh. The other methods are such single points on r²SCAN's deciding structures, on 28 k-points, scaled to their own volume of Ir: PBEsol (330 eV, lengths × 0.9959) and RPBE (330 eV, lengths × 1.011). Lengths, charges and moments are r²SCAN's. A route is a chain of hops that carries S on without end, at least partly along the named direction, and its migration barrier is its highest point over that defect's lowest form. A guest and its vacancy or extra atom travel together, within about half the cell's width, so routes on which they part are left out. Each activation energy counts from the lowest state in its own cell, so where the boundary binds the mover it can have a higher one than the crystal and still carry more. An activation energy adds the cost of forming that defect from the lowest state of S in the same cell, with the host's atoms taken from or given to the perfect crystal.", "known_errors": "In random cases without a gap, a second search, twice as hard and on another potential, changed the easiest direction's value by 0.03 eV on average (2% of the mean value), and by over 0.1 eV in 4 of 32, and the other direction's by 0.02 eV on average (1% of the mean value), and by over 0.1 eV in 3 of 32. In tests, mostly of metals' grain boundaries, a new search in a cell of about twice the area changed the easiest direction's value by 0.15 eV on average (8% of the mean value), and by over 0.1 eV in 7 of 12, and the other direction's by 0.13 eV on average (6% of the mean value), and by over 0.1 eV in 3 of 11. One ordered boundary or interface at 0 K isn't a real one, which is more disordered and has many routes.", "lab_check": "This sort missed its lab check, of activation energies in metals. Differences between guests in one metal were off by 0.41 eV, or 148% of their measured size. Differences between metals' self-diffusion were off by 0.50 eV, or 54% of their measured size. Most guests' measurements are of the triple product, which includes segregation, and were compared with the route's top over the guest in the perfect crystal. The median of three of our higher-energy boundaries stood for a polycrystal. Each was taken in its easiest direction, though a real polycrystal needs the harder ones too.", "clean_boundary": {"method": "r²SCAN", "crystal": "fcc", "sigma": 11, "disorientation_deg": 50.48, "energy_J_m2": 0.605, "excess_volume_A": 0.13, "work_of_separation_J_m2": 5.66, "roomiest_hole_radius_A": 2.08, "roomiest_hole_radius_in_the_bulk_A": 1.92, "repeat_in_coincidence_cells": 1, "found_by": "A search of 2,755 trials on interatomic potentials, ranked by the learned PET-MAD, varied the grains' slide, the boundary's number of atoms and its repeat, at the crystal's composition. r²SCAN relaxed the lowest candidates, and this is the lowest of those that ended soundly, or the simplest that ties with it."}, "in_the_perfect_crystal": [{"defect": "S on a site", "searched": {"PET-MAD": {"starts": 5, "forms": 2}, "r²SCAN": {"forms": 2}}, "forms": [{"form": "A", "S": {"neighbours_A": {"Ir": [2.34, 2.34, 2.35, 2.35]}, "next_atom_beyond_those_A": 2.83, "Voronoi_volume_A3": 14.2, "from_the_nearest_Ir_site_A": 0.62, "Bader_charge_e": -0.19}, "over_the_lowest_form_eV": {"r²SCAN": 0.0}}, {"form": "B", "S": {"neighbours_A": {"Ir": [2.3, 2.31, 2.31]}, "next_atom_beyond_those_A": 2.79, "Voronoi_volume_A3": 14.3, "from_the_nearest_Ir_site_A": 0.58, "Bader_charge_e": -0.17}, "over_the_lowest_form_eV": {"r²SCAN": 0.07}}], "lowest_form_over_the_lowest_state_of_S_here_eV": {"r²SCAN": 0.0, "PBEsol": 0.0, "RPBE": 0.0}}, {"defect": "S in place of Ir, with one Ir vacancy", "searched": {"PET-MAD": {"starts": 20, "forms": 9, "paths": 128}, "r²SCAN": {"forms": 2, "paths": 5, "further_tops_looked_at": 1}}, "forms": [{"form": "A", "S": {"neighbours_A": {"Ir": [2.35, 2.35, 2.35, 2.35]}, "next_atom_beyond_those_A": 2.92, "Voronoi_volume_A3": 16.8, "from_the_nearest_Ir_site_A": 0.96, "Bader_charge_e": -0.24}, "emptiest_Ir_site_before_it_was_emptied": {"neighbours_A": {"Ir": [2.72, 2.72, 2.72, 2.72, 2.72, 2.72, 2.72, 2.72, 2.72, 2.72, 2.72, 2.72]}, "next_atom_beyond_those_A": 3.84, "Voronoi_volume_A3": 14.2}, "nearest_atom_to_that_site_now_A": 1.76, "S_to_that_A": 1.76, "over_the_lowest_form_eV": {"r²SCAN": 0.0}}, {"form": "B", "S": {"neighbours_A": {"Ir": [2.27, 2.27, 2.5, 2.5]}, "next_atom_beyond_those_A": 2.82, "Voronoi_volume_A3": 15.8, "from_the_nearest_Ir_site_A": 0.6, "Bader_charge_e": -0.19}, "emptiest_Ir_site_before_it_was_emptied": {"neighbours_A": {"Ir": [2.72, 2.72, 2.72, 2.72, 2.72, 2.72, 2.72, 2.72, 2.72, 2.72, 2.72, 2.72]}, "next_atom_beyond_those_A": 3.84, "Voronoi_volume_A3": 14.2}, "nearest_atom_to_that_site_now_A": 2.52, "S_to_that_A": 2.52, "over_the_lowest_form_eV": {"r²SCAN": 0.45}}], "lowest_form_over_the_lowest_state_of_S_here_eV": {"r²SCAN": 0.74, "PBEsol": 1.05, "RPBE": 0.8}, "main_hops": [{"hop": 1, "between_forms": ["B", "A"], "atoms_that_move_A": [["Ir", 2.68]], "Ir_at_the_top": {"neighbours_A": {"S": [2.28], "Ir": [2.53, 2.57, 2.59, 2.8, 2.84, 2.86]}, "next_atom_beyond_those_A": 3.28, "Voronoi_volume_A3": 17.6, "Bader_charge_e": 0.11}, "top_over_its_two_ends_eV": {"r²SCAN": [1.52, 1.97]}, "top_over_the_lowest_form_eV": {"r²SCAN": 1.97}}], "lowest_route_in_any_direction": {"hops_in_a_repeat": 7, "repeat_A": 2.72, "highest_hop": 1, "migration_barrier_eV": {"r²SCAN": 1.97, "PBEsol": 1.97, "RPBE": 1.83}}}, {"defect": "S as an interstitial, or on a site beside an interstitial Ir atom", "not_calculated": "The learned potential put this defect's forms, and any routes that it found, over 1 eV above another's."}], "at_the_boundary": [{"defect": "S on a site", "searched": {"PET-MAD": {"starts": 20, "forms": 6}, "r²SCAN": {"forms": 3}}, "forms": [{"form": "A", "S": {"height_A": 1.09, "neighbours_A": {"Ir": [2.3, 2.36, 2.37, 2.37]}, "next_atom_beyond_those_A": 2.81, "Voronoi_volume_A3": 14.8, "from_the_nearest_Ir_site_A": 0.62, "Bader_charge_e": -0.24}, "over_the_lowest_form_eV": {"r²SCAN": 0.0}}], "lowest_form_over_the_lowest_state_of_S_here_eV": {"r²SCAN": 0.0, "PBEsol": 0.0, "RPBE": 0.0}}, {"defect": "S in place of Ir, with one Ir vacancy", "searched": {"PET-MAD": {"starts": 103, "forms": 99, "paths": 1485}, "r²SCAN": {"forms": 18, "paths": 13, "further_tops_looked_at": 20}}, "forms": [{"form": "A", "S": {"height_A": 0.7, "neighbours_A": {"Ir": [2.29, 2.3, 2.33, 2.37]}, "next_atom_beyond_those_A": 2.86, "Voronoi_volume_A3": 16.5, "from_the_nearest_Ir_site_A": 1.49, "Bader_charge_e": -0.24}, "emptiest_Ir_site_before_it_was_emptied": {"height_A": 1.29, "neighbours_A": {"Ir": [2.58, 2.67, 2.67, 2.67, 2.67, 2.68, 2.72, 2.72, 2.76, 2.76, 2.8]}, "next_atom_beyond_those_A": 3.75, "Voronoi_volume_A3": 14.6}, "nearest_atom_to_that_site_now_A": 1.49, "S_to_that_A": 1.49, "over_the_lowest_form_eV": {"r²SCAN": 0.0}}, {"form": "B", "S": {"height_A": 1.09, "neighbours_A": {"Ir": [2.24, 2.32, 2.36, 2.47]}, "next_atom_beyond_those_A": 2.91, "Voronoi_volume_A3": 16.7, "from_the_nearest_Ir_site_A": 0.86, "Bader_charge_e": -0.24}, "emptiest_Ir_site_before_it_was_emptied": {"height_A": 2.34, "neighbours_A": {"Ir": [2.67, 2.67, 2.68, 2.72, 2.72, 2.74, 2.74, 2.74, 2.74, 2.74, 2.75, 2.75]}, "next_atom_beyond_those_A": 3.82, "Voronoi_volume_A3": 14.3}, "nearest_atom_to_that_site_now_A": 2.05, "S_to_that_A": 2.05, "over_the_lowest_form_eV": {"r²SCAN": 0.06}}, {"form": "C", "S": {"height_A": 0.62, "neighbours_A": {"Ir": [2.25, 2.25, 2.26]}, "next_atom_beyond_those_A": 3.0, "Voronoi_volume_A3": 17.9, "from_the_nearest_Ir_site_A": 1.2, "Bader_charge_e": -0.23}, "emptiest_Ir_site_before_it_was_emptied": {"height_A": 1.29, "neighbours_A": {"Ir": [2.58, 2.67, 2.67, 2.67, 2.67, 2.68, 2.72, 2.72, 2.76, 2.76, 2.8]}, "next_atom_beyond_those_A": 3.75, "Voronoi_volume_A3": 14.6}, "nearest_atom_to_that_site_now_A": 1.6, "S_to_that_A": 1.6, "over_the_lowest_form_eV": {"r²SCAN": 0.28}}, {"form": "D", "S": {"height_A": 0.82, "neighbours_A": {"Ir": [2.22, 2.27, 2.28]}, "next_atom_beyond_those_A": 2.62, "Voronoi_volume_A3": 17.1, "from_the_nearest_Ir_site_A": 1.04, "Bader_charge_e": -0.23}, "emptiest_Ir_site_before_it_was_emptied": {"height_A": 0.0, "neighbours_A": {"Ir": [2.72, 2.72, 2.74, 2.74, 2.74, 2.74, 2.76, 2.76, 2.76, 2.76, 2.8, 2.8]}, "next_atom_beyond_those_A": 3.9, "Voronoi_volume_A3": 15.0}, "nearest_atom_to_that_site_now_A": 1.73, "S_to_that_A": 1.73, "over_the_lowest_form_eV": {"r²SCAN": 0.42}}, {"form": "E", "S": {"height_A": 0.94, "neighbours_A": {"Ir": [2.26, 2.27, 2.38, 2.49]}, "next_atom_beyond_those_A": 2.89, "Voronoi_volume_A3": 16.4, "from_the_nearest_Ir_site_A": 0.67, "Bader_charge_e": -0.23}, "emptiest_Ir_site_before_it_was_emptied": {"height_A": 0.0, "neighbours_A": {"Ir": [2.72, 2.72, 2.74, 2.74, 2.74, 2.74, 2.76, 2.76, 2.76, 2.76, 2.8, 2.8]}, "next_atom_beyond_those_A": 3.9, "Voronoi_volume_A3": 15.0}, "nearest_atom_to_that_site_now_A": 2.4, "S_to_that_A": 2.4, "over_the_lowest_form_eV": {"r²SCAN": 0.72}}, {"form": "F", "S": {"height_A": 0.76, "neighbours_A": {"Ir": [2.23, 2.24, 2.27, 2.48]}, "next_atom_beyond_those_A": 2.97, "Voronoi_volume_A3": 16.4, "from_the_nearest_Ir_site_A": 1.1, "Bader_charge_e": -0.26}, "emptiest_Ir_site_before_it_was_emptied": {"height_A": 0.0, "neighbours_A": {"Ir": [2.72, 2.72, 2.74, 2.74, 2.74, 2.74, 2.76, 2.76, 2.76, 2.76, 2.8, 2.8]}, "next_atom_beyond_those_A": 3.9, "Voronoi_volume_A3": 15.0}, "nearest_atom_to_that_site_now_A": 1.59, "S_to_that_A": 1.67, "host_atoms_well_off_their_sites": 1, "over_the_lowest_form_eV": {"r²SCAN": 1.71}}, {"form": "G", "S": {"height_A": 0.62, "neighbours_A": {"Ir": [2.23, 2.29, 2.32, 2.36, 2.39]}, "next_atom_beyond_those_A": 2.79, "Voronoi_volume_A3": 13.0, "from_the_nearest_Ir_site_A": 0.64, "Bader_charge_e": -0.24}, "emptiest_Ir_site_before_it_was_emptied": {"height_A": 2.34, "neighbours_A": {"Ir": [2.67, 2.67, 2.68, 2.72, 2.72, 2.74, 2.74, 2.74, 2.74, 2.74, 2.75, 2.75]}, "next_atom_beyond_those_A": 3.82, "Voronoi_volume_A3": 14.3}, "nearest_atom_to_that_site_now_A": 1.68, "S_to_that_A": 3.32, "host_atoms_well_off_their_sites": 1, "over_the_lowest_form_eV": {"r²SCAN": 2.44}}], "lowest_form_over_the_lowest_state_of_S_here_eV": {"r²SCAN": 0.5, "PBEsol": 0.77, "RPBE": 0.54}, "main_hops": [{"hop": 1, "between_forms": ["D", "D"], "atoms_that_move_A": [["Ir", 2.74], ["S", 1.49]], "S_at_the_top": {"height_A": 0.61, "neighbours_A": {"Ir": [2.26, 2.29, 2.3, 2.52]}, "next_atom_beyond_those_A": 2.77, "Voronoi_volume_A3": 15.0, "Bader_charge_e": -0.25}, "top_over_its_two_ends_eV": {"r²SCAN": [1.4, 1.4]}, "top_over_the_lowest_form_eV": {"r²SCAN": 1.82}}, {"hop": 2, "between_forms": ["F", "D"], "atoms_that_move_A": [["Ir", 1.51]], "Ir_at_the_top": {"height_A": 0.03, "neighbours_A": {"S": [2.26], "Ir": [2.52, 2.58, 2.59, 2.6, 2.84, 2.91, 2.97]}, "next_atom_beyond_those_A": 3.2, "Voronoi_volume_A3": 16.7, "Bader_charge_e": 0.11}, "top_over_its_two_ends_eV": {"r²SCAN": [0.11, 1.4]}, "top_over_the_lowest_form_eV": {"r²SCAN": 1.82}}, {"hop": 3, "between_forms": ["F", "E"], "atoms_that_move_A": [["Ir", 1.63]], "Ir_at_the_top": {"height_A": 0.07, "neighbours_A": {"S": [2.22], "Ir": [2.5, 2.56, 2.59, 2.59, 2.84, 2.92, 2.92]}, "next_atom_beyond_those_A": 3.16, "Voronoi_volume_A3": 16.9, "Bader_charge_e": 0.1}, "top_over_its_two_ends_eV": {"r²SCAN": [0.18, 1.17]}, "top_over_the_lowest_form_eV": {"r²SCAN": 1.88}}, {"hop": 4, "between_forms": ["G", "one that isn't listed"], "atoms_that_move_A": [["S", 1.59], ["Ir", 1.4]], "S_at_the_top": {"height_A": 0.56, "neighbours_A": {"Ir": [2.27, 2.29, 2.33, 2.43, 2.61, 2.69, 2.73]}, "next_atom_beyond_those_A": 2.93, "Voronoi_volume_A3": 13.5, "Bader_charge_e": -0.25}, "top_over_the_lowest_form_eV": {"r²SCAN": 2.51}}, {"hop": 5, "between_forms": ["G", "C"], "atoms_that_move_A": [["S", 1.72], ["Ir", 1.65]], "S_at_the_top": {"height_A": 0.59, "neighbours_A": {"Ir": [2.22, 2.28, 2.29, 2.51, 2.56, 2.6]}, "next_atom_beyond_those_A": 2.87, "Voronoi_volume_A3": 13.4, "Bader_charge_e": -0.26}, "top_over_its_two_ends_eV": {"r²SCAN": [0.14, 2.3]}, "top_over_the_lowest_form_eV": {"r²SCAN": 2.59}}], "lowest_route_along_[1-10]": {"hops_in_a_repeat": 4, "repeat_A": {"[1-10]": 2.72, "[33-2]": 0.0}, "highest_hop": 3, "migration_barrier_eV": {"r²SCAN": 1.88, "PBEsol": 2.0, "RPBE": 1.69}}, "lowest_route_along_[33-2]": {"hops_in_a_repeat": 13, "repeat_A": {"[1-10]": 1.36, "[33-2]": 4.51}, "highest_hop": 5, "migration_barrier_eV": {"r²SCAN": 2.59, "PBEsol": 2.59, "RPBE": 2.4}}}, {"defect": "S as an interstitial, or on a site beside an interstitial Ir atom", "searched": {"PET-MAD": {"starts": 110, "forms": 25, "paths": 413}, "r²SCAN": {"forms": 5, "paths": 11, "further_tops_looked_at": 5}}, "forms": [{"form": "A", "S": {"height_A": 0.01, "neighbours_A": {"Ir": [2.21, 2.21, 2.23, 2.23, 2.23, 2.23]}, "next_atom_beyond_those_A": 2.69, "Voronoi_volume_A3": 10.3, "from_the_nearest_Ir_site_A": 2.03, "Bader_charge_e": -0.31}, "over_the_lowest_form_eV": {"r²SCAN": 0.0}}, {"form": "B", "S": {"height_A": 0.0, "neighbours_A": {"Ir": [2.11, 2.16, 2.16, 2.16, 2.16]}, "next_atom_beyond_those_A": 3.16, "Voronoi_volume_A3": 11.8, "from_the_nearest_Ir_site_A": 1.56, "Bader_charge_e": -0.2}, "over_the_lowest_form_eV": {"r²SCAN": 0.46}}, {"form": "C", "S": {"height_A": 0.76, "neighbours_A": {"Ir": [2.09, 2.09, 2.12, 2.12]}, "next_atom_beyond_those_A": 2.71, "Voronoi_volume_A3": 12.4, "from_the_nearest_Ir_site_A": 1.6, "Bader_charge_e": -0.12}, "over_the_lowest_form_eV": {"r²SCAN": 1.0}}], "lowest_form_over_the_lowest_state_of_S_here_eV": {"r²SCAN": 1.41, "PBEsol": 1.33, "RPBE": 1.3}, "main_hops": [{"hop": 1, "between_forms": ["B", "C"], "atoms_that_move_A": [["S", 1.96]], "S_at_the_top": {"height_A": 0.0, "neighbours_A": {"Ir": [2.1, 2.16, 2.16, 2.47, 2.53, 2.54]}, "next_atom_beyond_those_A": 2.94, "Voronoi_volume_A3": 12.3, "Bader_charge_e": -0.27}, "top_over_its_two_ends_eV": {"r²SCAN": [1.24, 0.7]}, "top_over_the_lowest_form_eV": {"r²SCAN": 1.7}}, {"hop": 2, "between_forms": ["A", "C"], "atoms_that_move_A": [["S", 2.03]], "S_at_the_top": {"height_A": 0.79, "neighbours_A": {"Ir": [2.04, 2.05, 2.05]}, "next_atom_beyond_those_A": 2.45, "Voronoi_volume_A3": 12.0, "Bader_charge_e": -0.17}, "top_over_its_two_ends_eV": {"r²SCAN": [2.03, 1.03]}, "top_over_the_lowest_form_eV": {"r²SCAN": 2.03}}], "lowest_route_along_[1-10]": {"hops_in_a_repeat": 2, "repeat_A": {"[1-10]": 2.72, "[33-2]": 0.0}, "highest_hop": 1, "migration_barrier_eV": {"r²SCAN": 1.7, "PBEsol": 1.93, "RPBE": 1.61}}, "lowest_route_along_[33-2]": {"hops_in_a_repeat": 3, "repeat_A": {"[1-10]": 1.36, "[33-2]": 4.51}, "highest_hop": 2, "migration_barrier_eV": {"r²SCAN": 2.03, "PBEsol": 2.28, "RPBE": 1.9}}}], "result": {"in the perfect crystal": {"carried_in_r²SCAN_by": "S in place of Ir, with one Ir vacancy", "activation_energy_eV": {"r²SCAN": 2.72, "PBEsol": 3.02, "RPBE": 2.62}}, "along [1-10]": {"carried_in_r²SCAN_by": "S in place of Ir, with one Ir vacancy", "activation_energy_eV": {"r²SCAN": 2.38, "PBEsol": 2.77, "RPBE": 2.22}}, "along [33-2]": {"carried_in_r²SCAN_by": "S in place of Ir, with one Ir vacancy", "activation_energy_eV": {"r²SCAN": 3.08, "PBEsol": 3.37, "RPBE": 2.93}}, "segregation_energy_eV_negative_if_bound": {"r²SCAN": -0.9, "PBEsol": -0.88, "RPBE": -0.8}, "easiest_top_over_the_lowest_state_in_the_perfect_crystal_eV": {"r²SCAN": 1.48, "PBEsol": 1.89, "RPBE": 1.42}, "easiest_direction_less_the_perfect_crystal_eV": {"r²SCAN": -0.33, "PBEsol": -0.25, "RPBE": -0.4}, "agreement": "The methods agree on the sign. In r²SCAN, PBEsol and RPBE the activation energy is lower along the boundary. They span 0.15 eV, or 38% of the largest.", "with_the_segregation_energy_counted": {"about": "That difference plus the segregation energy is the change in the activation energy of the flux of S, while it's dilute and in equilibrium with the perfect crystal. A strongly bound one soon fills its sites, and then gains less.", "easiest_direction_less_the_perfect_crystal_eV": {"r²SCAN": -1.23, "PBEsol": -1.13, "RPBE": -1.2}, "agreement": "The methods agree on the sign. In r²SCAN, PBEsol and RPBE that flux has a lower activation energy along the boundary. They span 0.10 eV, or 8% of the largest."}, "log10_rates": {"about": "The common logarithm of (kT/h) exp(−E/kT), per second, with that activation energy as E. The prefactor is assumed, and entropies and correlation are left out, so it may be off by a few powers of ten.", "at_100_C": {"easiest direction": {"r²SCAN": -19.3, "PBEsol": -24.5, "RPBE": -17.1, "spread": 7.4}, "perfect crystal": {"r²SCAN": -23.8, "PBEsol": -27.9, "RPBE": -22.5, "spread": 5.4}}, "at_400_C": {"easiest direction": {"r²SCAN": -4.7, "PBEsol": -7.6, "RPBE": -3.5, "spread": 4.1}, "perfect crystal": {"r²SCAN": -7.2, "PBEsol": -9.5, "RPBE": -6.5, "spread": 3.0}}}}, "structures": {"of": "S in place of Ir, with one Ir vacancy, at the boundary, relaxed in r²SCAN", "cell_A": [[9.5158, -4.5086, 0.0], [0.0, 9.0173, 0.0], [0.0, 0.0, 25.7641]], "boundary_at_z_A": 12.88, "symbols": "Ir Ir Ir Ir Ir Ir Ir Ir Ir Ir Ir Ir Ir Ir Ir Ir Ir Ir Ir Ir Ir Ir Ir Ir Ir Ir Ir Ir Ir Ir Ir Ir Ir Ir Ir Ir Ir Ir Ir Ir Ir Ir Ir Ir Ir Ir Ir Ir Ir Ir Ir Ir Ir Ir Ir Ir Ir Ir Ir Ir Ir Ir Ir Ir Ir Ir Ir Ir Ir Ir Ir Ir Ir Ir Ir Ir Ir Ir Ir Ir Ir Ir Ir Ir Ir Ir Ir Ir Ir Ir Ir Ir Ir Ir Ir Ir Ir Ir Ir Ir Ir Ir Ir Ir Ir Ir Ir Ir Ir Ir Ir Ir Ir Ir Ir Ir Ir Ir Ir Ir Ir Ir Ir Ir Ir Ir Ir Ir Ir Ir Ir Ir Ir Ir Ir Ir Ir Ir Ir Ir Ir Ir Ir Ir Ir Ir Ir Ir Ir Ir Ir Ir S", "lowest_form_A": [[0.68, 2.23, 0.0], [2.04, 0.2, 1.29], [2.04, 0.2, 24.47], [2.04, 6.74, 0.0], [3.4, 4.71, 1.29], [3.4, 4.71, 24.47], [3.4, 2.23, 0.0], [4.76, 0.2, 1.29], [4.76, 0.2, 24.47], [4.76, 6.74, 0.0], [6.12, 4.71, 1.29], [6.12, 4.71, 24.47], [6.12, 2.23, 0.0], [7.48, 0.2, 1.29], [7.48, 0.2, 24.47], [7.48, 6.74, 0.0], [8.84, 4.71, 1.29], [8.84, 4.71, 24.47], [8.84, 2.23, 0.0], [10.2, 0.2, 1.29], [10.2, 0.2, 24.47], [2.04, 2.67, 2.35], [0.68, 0.62, 3.56], [3.4, 3.06, 4.7], [2.04, 1.02, 5.87], [2.04, 3.48, 7.04], [0.69, 1.43, 8.2], [3.4, 3.86, 9.31], [2.05, 1.86, 10.52], [3.4, 2.2, 12.82], [2.02, 4.34, 14.01], [2.03, 1.86, 15.2], [3.4, 3.9, 16.4], [0.68, 1.45, 17.56], [2.04, 3.49, 18.71], [2.04, 1.03, 19.89], [3.4, 3.08, 21.06], [0.68, 0.62, 22.2], [2.04, 2.67, 23.42], [3.4, 7.18, 2.35], [2.04, 5.13, 3.56], [4.76, 7.57, 4.71], [3.4, 5.53, 5.88], [3.4, 7.98, 7.03], [2.04, 5.94, 8.24], [4.75, 8.38, 9.34], [3.4, 6.23, 10.64], [3.4, 8.82, 11.59], [4.79, 6.86, 12.9], [3.4, 8.85, 14.18], [3.4, 6.37, 15.21], [4.76, 8.41, 16.43], [2.04, 5.96, 17.56], [3.4, 8.0, 18.74], [3.4, 5.54, 19.89], [4.76, 7.58, 21.06], [2.04, 5.13, 22.2], [3.4, 7.18, 23.42], [4.76, 2.67, 2.35], [3.4, 0.61, 3.56], [6.1, 3.07, 4.71], [4.76, 1.02, 5.87], [4.76, 3.48, 7.03], [3.4, 1.43, 8.19], [6.09, 3.89, 9.36], [4.75, 1.86, 10.52], [6.15, 2.27, 12.86], [4.78, 4.34, 14.01], [4.77, 1.86, 15.2], [6.11, 3.9, 16.41], [3.4, 1.45, 17.56], [4.75, 3.5, 18.71], [4.76, 1.03, 19.89], [6.11, 3.08, 21.05], [3.4, 0.62, 22.2], [4.76, 2.67, 23.42], [6.12, 7.18, 2.35], [4.76, 5.13, 3.56], [7.49, 7.58, 4.72], [6.12, 5.53, 5.88], [6.12, 7.98, 7.03], [4.76, 5.94, 8.24], [7.48, 8.4, 9.34], [6.13, 6.34, 10.55], [6.11, 8.83, 11.59], [7.47, 6.77, 12.86], [6.13, 8.82, 14.17], [6.12, 6.35, 15.21], [7.48, 8.41, 16.43], [4.76, 5.96, 17.55], [6.12, 8.0, 18.74], [6.12, 5.54, 19.89], [7.48, 7.58, 21.06], [4.76, 5.13, 22.2], [6.12, 7.18, 23.42], [7.48, 2.67, 2.35], [6.12, 0.62, 3.56], [8.83, 3.07, 4.72], [7.48, 1.02, 5.87], [7.47, 3.48, 7.03], [6.11, 1.43, 8.2], [8.84, 3.89, 9.33], [7.45, 1.86, 10.54], [7.46, 4.31, 11.58], [8.85, 2.26, 12.86], [7.47, 4.3, 14.15], [7.48, 1.85, 15.22], [8.84, 3.9, 16.43], [6.12, 1.45, 17.56], [7.48, 3.49, 18.74], [7.48, 1.03, 19.89], [8.84, 3.08, 21.06], [6.12, 0.62, 22.2], [7.48, 2.67, 23.42], [8.84, 7.18, 2.35], [7.47, 5.12, 3.56], [10.2, 7.58, 4.71], [8.84, 5.53, 5.87], [8.84, 7.98, 7.03], [7.48, 5.93, 8.21], [10.22, 8.4, 9.36], [8.86, 6.37, 10.55], [8.85, 8.82, 11.58], [10.17, 6.78, 12.86], [8.85, 8.81, 14.15], [8.84, 6.36, 15.22], [10.2, 8.41, 16.41], [7.48, 5.95, 17.57], [8.84, 8.0, 18.74], [8.84, 5.54, 19.89], [10.2, 7.58, 21.06], [7.48, 5.13, 22.2], [8.84, 7.18, 23.42], [10.19, 2.67, 2.35], [8.84, 0.62, 3.56], [11.55, 3.06, 4.71], [10.2, 1.02, 5.88], [10.19, 3.47, 7.03], [8.83, 1.42, 8.21], [11.57, 3.87, 9.34], [10.18, 1.83, 10.55], [10.2, 4.32, 11.59], [11.53, 2.36, 12.9], [10.19, 4.32, 14.17], [10.2, 1.84, 15.21], [11.56, 3.9, 16.43], [8.83, 1.44, 17.57], [10.2, 3.49, 18.74], [10.2, 1.03, 19.89], [11.56, 3.08, 21.06], [8.84, 0.62, 22.2], [10.2, 2.67, 23.42], [3.4, 4.47, 12.18]], "top_of_the_easiest_route_A": [[0.68, 2.23, 0.0], [2.04, 0.2, 1.29], [2.04, 0.2, 24.47], [2.04, 6.74, 0.0], [3.4, 4.71, 1.29], [3.4, 4.71, 24.47], [3.4, 2.23, 0.0], [4.76, 0.2, 1.29], [4.76, 0.2, 24.47], [4.76, 6.74, 0.0], [6.12, 4.71, 1.29], [6.12, 4.71, 24.47], [6.12, 2.23, 0.0], [7.48, 0.2, 1.29], [7.48, 0.2, 24.47], [7.48, 6.74, 0.0], [8.84, 4.71, 1.29], [8.84, 4.71, 24.47], [8.84, 2.23, 0.0], [10.2, 0.2, 1.29], [10.2, 0.2, 24.47], [2.04, 2.67, 2.34], [0.68, 0.62, 3.55], [3.4, 3.08, 4.69], [2.04, 1.03, 5.85], [2.04, 3.5, 7.01], [0.68, 1.45, 8.16], [3.41, 3.92, 9.34], [2.05, 1.88, 10.41], [2.05, 4.31, 14.12], [2.07, 1.82, 15.4], [3.42, 3.88, 16.43], [0.68, 1.42, 17.6], [2.04, 3.48, 18.75], [2.05, 1.02, 19.91], [3.4, 3.07, 21.07], [0.68, 0.62, 22.21], [2.04, 2.67, 23.42], [3.4, 7.18, 2.34], [2.04, 5.13, 3.56], [4.76, 7.59, 4.69], [3.4, 5.54, 5.86], [3.4, 8.0, 7.01], [2.04, 5.96, 8.21], [4.74, 8.42, 9.34], [3.38, 6.38, 10.55], [3.36, 8.89, 11.6], [4.75, 6.78, 12.86], [3.38, 8.84, 14.18], [3.4, 6.34, 15.21], [4.76, 8.39, 16.43], [2.05, 5.93, 17.58], [3.41, 7.98, 18.76], [3.41, 5.52, 19.9], [4.77, 7.57, 21.07], [2.04, 5.12, 22.21], [3.4, 7.18, 23.42], [4.76, 2.67, 2.34], [3.4, 0.62, 3.55], [6.1, 3.08, 4.7], [4.75, 1.03, 5.85], [4.76, 3.5, 7.01], [3.41, 1.45, 8.16], [6.12, 3.91, 9.33], [4.73, 1.9, 10.56], [4.77, 4.35, 11.6], [6.11, 2.29, 12.88], [4.74, 4.29, 14.13], [4.75, 1.85, 15.2], [6.13, 3.88, 16.42], [3.42, 1.42, 17.62], [4.77, 3.48, 18.75], [4.77, 1.02, 19.92], [6.12, 3.07, 21.07], [3.4, 0.61, 22.21], [4.76, 2.67, 23.42], [6.12, 7.18, 2.34], [4.76, 5.14, 3.55], [7.48, 7.59, 4.7], [6.12, 5.55, 5.88], [6.11, 8.01, 7.01], [4.75, 5.96, 8.19], [7.46, 8.41, 9.32], [6.12, 6.38, 10.54], [6.1, 8.86, 11.59], [7.47, 6.8, 12.88], [6.1, 8.83, 14.17], [6.12, 6.35, 15.21], [7.47, 8.39, 16.42], [4.76, 5.94, 17.57], [6.12, 7.99, 18.75], [6.13, 5.53, 19.89], [7.48, 7.58, 21.07], [4.76, 5.13, 22.21], [6.12, 7.18, 23.42], [7.48, 2.67, 2.35], [6.12, 0.62, 3.55], [8.83, 3.08, 4.69], [7.47, 1.04, 5.87], [7.47, 3.5, 7.0], [6.1, 1.44, 8.19], [8.83, 3.9, 9.32], [7.46, 1.86, 10.53], [7.48, 4.34, 11.58], [8.85, 2.26, 12.87], [7.49, 4.32, 14.17], [7.47, 1.84, 15.22], [8.84, 3.88, 16.44], [6.12, 1.43, 17.58], [7.48, 3.48, 18.75], [7.48, 1.02, 19.89], [8.84, 3.07, 21.07], [6.12, 0.62, 22.21], [7.48, 2.67, 23.42], [8.84, 7.18, 2.34], [7.47, 5.13, 3.55], [10.2, 7.59, 4.69], [8.84, 5.54, 5.86], [8.82, 8.0, 7.0], [7.48, 5.95, 8.19], [10.18, 8.41, 9.27], [8.83, 6.37, 10.52], [8.84, 8.82, 11.57], [11.1, 6.27, 12.95], [8.83, 8.82, 14.17], [8.86, 6.36, 15.18], [10.2, 8.38, 16.43], [7.48, 5.94, 17.57], [8.84, 7.98, 18.73], [8.84, 5.53, 19.9], [10.2, 7.58, 21.07], [7.48, 5.12, 22.21], [8.84, 7.18, 23.42], [10.2, 2.67, 2.34], [8.83, 0.63, 3.56], [11.55, 3.08, 4.69], [10.2, 1.03, 5.86], [10.19, 3.49, 7.0], [8.83, 1.45, 8.18], [11.55, 3.9, 9.31], [10.2, 1.85, 10.51], [10.16, 4.3, 11.57], [11.57, 2.3, 12.89], [10.17, 4.24, 14.2], [10.2, 1.81, 15.24], [11.56, 3.87, 16.48], [8.84, 1.43, 17.58], [10.2, 3.47, 18.76], [10.2, 1.02, 19.9], [11.56, 3.06, 21.08], [8.84, 0.62, 22.21], [10.2, 2.67, 23.42], [1.52, 3.78, 12.01]]}, "run_times": ["search for forms and paths on the learned potential PET-MAD, 33 runs (107 to 155 atoms): 2 to 2,511 s each on 8 vCPUs (AMD EPYC, Intel Xeon).", "search for forms and paths on the learned potential PET-MAD, 2 runs (153 to 155 atoms): 4,517 to 5,396 s each on 16 vCPUs (AMD EPYC, Intel Xeon).", "r²SCAN relaxations of forms, paths and saddles in the DFT code, 67 runs (153 to 155 atoms): 138 to 4,115 s each on 16 vCPUs (AMD EPYC, AMD EPYC 9755, Intel Xeon).", "r²SCAN single point, with a search for lower electronic states, in the DFT code, 20 runs (108 to 155 atoms): 40 to 85 s each on one H100.", "PBEsol stresses of the perfect crystal, for its lattice, in the DFT code (1 atoms): 5 s on 16 vCPUs (AMD EPYC).", "PBEsol single point, with a search for lower electronic states, in the DFT code (154 atoms): 575 s on 16 vCPUs (AMD EPYC).", "RPBE stresses of the perfect crystal, for its lattice, in the DFT code (1 atoms): 5 s on 16 vCPUs (AMD EPYC).", "RPBE single point, with a search for lower electronic states, in the DFT code (154 atoms): 760 s on 16 vCPUs (Intel Xeon 6975P-C).", "PBEsol single point, with a search for lower electronic states, in the DFT code, 6 runs (153 to 155 atoms): 25 to 35 s each on one H100.", "RPBE single point, with a search for lower electronic states, in the DFT code, 6 runs (153 to 155 atoms): 25 to 27 s each on one H100.", "r²SCAN single point, with a search for lower electronic states, in the DFT code, 2 runs (108 to 154 atoms): 49 to 67 s each on one H200.", "PBEsol single point, with a search for lower electronic states, in the DFT code (154 atoms): 23 s on one H200.", "RPBE single point, with a search for lower electronic states, in the DFT code (154 atoms): 34 s on one H200.", "r²SCAN relaxations of forms, paths and saddles in the DFT code, 10 runs (107 to 108 atoms): 375 to 4,251 s each on 8 vCPUs (AMD EPYC, Intel Xeon).", "PBEsol single point, with a search for lower electronic states, in the DFT code, 4 runs (107 to 108 atoms): 181 to 254 s each on 8 vCPUs (AMD EPYC, AMD EPYC 9755, Intel Xeon).", "RPBE single point, with a search for lower electronic states, in the DFT code, 4 runs (107 to 108 atoms): 178 to 270 s each on 8 vCPUs (AMD EPYC, AMD EPYC 9755).", "r²SCAN single point, with a search for lower electronic states, in the DFT code, 3 runs (107 atoms): 384 to 700 s each on 16 vCPUs (AMD EPYC, AMD EPYC 9755)."]}